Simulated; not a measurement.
{"series": "Local modes of N_O–v_O(-1) across hosts", "what_changes": "the host", "about": "These values are gathered from the members' own records, and the series may have further members that aren't given here. A pair of members is compared in the methods that have both. The methods disagree on it if two put it in opposite orders, each by more than any stated margin, and it's otherwise too close to tell if one is within that margin. Signs are counted likewise. A percentage is null where the mean size is within the margin. Agreement between methods doesn't show that they're right.", "quantities": [{"quantity": "the harmonic wavenumber of the highest local vibrational mode of the defect's light atoms and their neighbours, in cm⁻¹", "methods_and_checks": ["Plane-wave PAW DFT in VASP, by finite displacements, in cells of 64 to 224 sites. Each method relaxes the defect itself, on one fixed lattice. A mode counts as local only outside the host's phonon bands, so a defect with none may still vibrate faster than one whose mode lies in a gap between them. Another method's value is for the mode that is highest in r²SCAN, though it may not be that method's own highest. It's r²SCAN's value times their ratio, which may be from a smaller cell or fewer k-points. A small v is a vacancy. For modes of heavier atoms, r²SCAN passed a check against 45 measured lines in semiconductors, with none in an oxide. It found no mode for one. Its harmonic values of the rest were 2.0% off on average and 9% at worst, and its changes between defects in one host were 8% off, with the right sign in 269 of the 270 that were over 3%. HSE06 was about 2% off, and PBEsol and RPBE 3 to 4% too low."], "members": [{"member": "bixbyite Sc₂O₃", "note": "In r²SCAN it lies 2% above the host's phonon bands, but so near them that the longest longitudinal optical waves, which the cell lacks, may reach it. The light atom with the largest share is N (55%), which is nearest to Sc at 2.05 Å and Sc at 2.06 Å.", "r²SCAN": 720.0, "HSE06": 725.0, "PBEsol": 694.0, "RPBE": 712.0}, {"member": "bixbyite Y₂O₃", "note": "In r²SCAN it lies 1% above the host's phonon bands, but so near them that the longest longitudinal optical waves, which the cell lacks, may reach it. The light atom with the largest share is N (53%), which is nearest to Y at 2.22 Å and Y at 2.23 Å.", "r²SCAN": 626.0, "HSE06": 628.0, "PBEsol": 602.0, "RPBE": 620.0}, {"member": "crystalline InGaZnO₄, with Ga and Zn ordered in rows", "note": "In r²SCAN it lies 9% above the host's phonon bands. The light atom with the largest share is N (84%), which is nearest to Ga at 1.86 Å and Ga at 1.90 Å.", "r²SCAN": 759.0, "HSE06": 759.0, "PBEsol": 733.0, "RPBE": 754.0}, {"member": "cuprite Cu₂O", "note": "In r²SCAN it lies 10% above the host's phonon bands. The light atom with the largest share is N (81%), which is nearest to Cu at 1.80 Å and Cu at 1.80 Å. Its form may be metastable in r²SCAN.", "r²SCAN": 713.0, "HSE06": 710.0, "PBEsol": 700.0, "RPBE": 727.0}, {"member": "hexagonal La₂O₃", "note": "In r²SCAN no such mode was found."}, {"member": "litharge-type SnO", "note": "In r²SCAN it lies 5% above the host's phonon bands, but so near them that the longest longitudinal optical waves, which the cell lacks, may reach it. The light atom with the largest share is N (74%), which is nearest to Sn at 2.16 Å and Sn at 2.16 Å.", "r²SCAN": 563.0, "HSE06": 564.0, "PBEsol": 543.0, "RPBE": 561.0}, {"member": "orthorhombic Si₂N₂O", "note": "In r²SCAN it lies 7% above the host's phonon bands. The light atom with the largest share is N (76%), which is nearest to Si at 1.62 Å and Si at 1.62 Å. Its form may be metastable in r²SCAN.", "r²SCAN": 1297.0, "HSE06": 1311.0, "PBEsol": 1258.0, "RPBE": 1245.0}, {"member": "rutile GeO₂", "note": "In r²SCAN it lies 12% above the host's phonon bands. The light atom with the largest share is N (82%), which is nearest to Ge at 1.80 Å and Ge at 1.84 Å.", "r²SCAN": 970.0, "HSE06": 977.0, "PBEsol": 948.0, "RPBE": 960.0}, {"member": "wurtzite ZnO", "note": "In r²SCAN it lies 9% above the host's phonon bands. The light atom with the largest share is N (83%), which is nearest to Zn at 1.91 Å and Zn at 1.92 Å.", "r²SCAN": 637.0, "HSE06": 653.0, "PBEsol": 620.0, "RPBE": 629.0}, {"member": "α-Al₂O₃", "note": "In r²SCAN it lies 6% above the host's phonon bands. The light atom with the largest share is N (74%), which is nearest to Al at 1.82 Å and Al at 1.84 Å.", "r²SCAN": 933.0, "HSE06": 929.0, "PBEsol": 915.0, "RPBE": 928.0}, {"member": "β-Ga₂O₃", "note": "In r²SCAN it lies 5% above the host's phonon bands, but so near them that the longest longitudinal optical waves, which the cell lacks, may reach it. The light atom with the largest share is N (74%), which is nearest to Ga at 1.86 Å and Ga at 1.94 Å.", "r²SCAN": 850.0, "HSE06": 848.0, "PBEsol": 821.0, "RPBE": 835.0}], "agreement": {"margin": 10.0, "all methods": {"on_each_member's_sign": {"agree": 10, "disagree": 0}, "on_each_pair's_order": {"agree": 43, "disagree": 1, "too_close_to_tell": 1}}, "HSE06 against r²SCAN": {"on_each_member's_sign": {"agree": 10, "disagree": 0}, "on_each_pair's_order": {"agree": 44, "disagree": 0, "too_close_to_tell": 1}, "mean_difference": 3.6, "mean_absolute_difference_as_percent_of_the_mean_size": 0.7, "mean_absolute_difference_in_changes_between_members_as_percent_of_their_mean_size": 3.3}, "PBEsol against r²SCAN": {"on_each_member's_sign": {"agree": 10, "disagree": 0}, "on_each_pair's_order": {"agree": 44, "disagree": 0, "too_close_to_tell": 1}, "mean_difference": -23.4, "mean_absolute_difference_as_percent_of_the_mean_size": 2.9, "mean_absolute_difference_in_changes_between_members_as_percent_of_their_mean_size": 3.5}, "RPBE against r²SCAN": {"on_each_member's_sign": {"agree": 10, "disagree": 0}, "on_each_pair's_order": {"agree": 43, "disagree": 0, "too_close_to_tell": 2}, "mean_difference": -9.7, "mean_absolute_difference_as_percent_of_the_mean_size": 1.5, "mean_absolute_difference_in_changes_between_members_as_percent_of_their_mean_size": 6.6}}}]}